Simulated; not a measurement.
{"reaction": "RhH(CO)3 + H2O → RhH2(OH)(CO)3", "what": "Oxidative addition in the gas: the metal inserts into the O–H bond of H2O.", "about": "One reaction of two uncharged molecules in the gas. The first is a precursor for atomic layer or chemical vapour deposition, a fragment of one or the product of its earlier exchanges, and the other a co-reactant, etchant, by-product or radical that it may meet. Such reactions run where doses overlap, and are only analogues of those on a surface. The reaction was listed by rule, so the same pair may react faster in another way, and its molecules may never have been made. Each is taken as a monomer, though some, such as BH3 and many of Al's, dimerise. Formulas show which atoms are joined, and no multiple bonds.", "method": {"program": "PySCF 2.15.1, in Gaussian basis sets with density fitting. Elements beyond Kr have scalar-relativistic core potentials, and lighter ones no relativity.", "search": "The learned potential OrbMol-v2 searched each molecule's shapes, conformers and spins. It sought the path from random guesses with the bonds half made, and by drawing the free molecules together, and followed each saddle down on both sides. Isomers of one complex are taken to interconvert freely.", "structures": "The lowest few forms of each molecule and the lowest path's saddles were relaxed in ωB97X-D3(BJ), in def2-TZVP with def2-SVP on C and H. So were that path's intermediates, and the reactants' complex and the deepest one where the potential binds them by over 34 kJ/mol, in one whole spin. That functional also gave the harmonic vibrations (by finite differences), the dipoles, the Mayer bond orders and the Hirshfeld charges, whose free atoms are spherical, spin-restricted Hartree–Fock ones.", "energies": "Single points on those structures in def2-TZVPD, with no counterpoise correction. ωB97M-V is the main method, and each molecule has the spin that is lowest in it. Open shells are unrestricted, and so is a singlet saddle, pair's complex or molecule with a partly filled d shell, where ωB97X-D3(BJ) finds that lower. Those states were tested for stability only in that functional, from which the others start. The d⁰ molecules of Cr, Ru and Os were tested too, unless a doubt says otherwise, but are taken as open shells only where all four functionals prefer that by 8 kJ/mol or more, since exact exchange favours it. Other singlet molecules are restricted and untested. r²SCAN has no exact exchange, and usually puts barriers too low. Spin–orbit coupling is left out, but for the levels of free O, OH and halogen atoms, which are from separate first-order PBE0 runs in our DFT code.", "CCSD(T)": "On restricted Hartree–Fock orbitals with a frozen core, in def2-TZVPP, plus MP2's change on going to def2-QZVPP. It isn't extrapolated to a complete basis. Transition metals' outer s and p shells, and the d shells of Ga to Br and In to I, are correlated in these valence bases with no counterpoise correction, which overbinds their saddles and complexes (by up to 26 kJ/mol, or 39%, in a few tests in MP2).", "thermal_terms": "Ideal gases at 1 bar, of rigid rotors with unscaled harmonic vibrations, each in one conformer. The entropy of modes under about 100 cm⁻¹ is damped by Grimme's formula. All the methods share these terms.", "rates": "Transition-state theory from the free reactants over each saddle, with Eckart's tunnelling. That is in series with their meeting, as hard spheres 5 Å across, and with the products' parting, by detailed balance with such a meeting (or for a single product, with its falling apart at kT/h). They're forward rates, in the limit of high pressure, with any complex in a steady state. An error of 10 kJ/mol changes one eightfold at 300 °C. The shared entropies' error can be tenfold too, and isn't in the spread."}, "known_errors": ["Against measurements on small molecules, ωB97M-V missed three of our five marks. Its reaction enthalpies are off by 7 kJ/mol on average (8%) in 27 cases with no transition metal, which passed, and by 20 (24%) in 14 with one, which missed. Its 16 rates of abstraction are off threefold on average, which passed. Its 12 other rates are off twentyfold, and their changes between like cases by 106%, which missed. The worst are its only two of transition metals: Ti(NMe2)4 with NH3 is ten million times too slow, for no known reason, and Fe(CO)4 with H2, which changes spin, 20,000 times too fast. Its 20 activation energies are off by 7 kJ/mol (42%), which missed. In that order CCSD(T), which lacks that Ti case, is off by 6%, 16%, elevenfold, eightfold and 21%. Four more cases have no calculated rate. Nearly all the rates are of silanes and germanes, and none is of Mo, W, Ru, Rh or Ir, nor of an exchange between centres, a silylation, an addition to an oxo or a transfer of O.", "In 47 random cases with a rate, most of them small, a separate search from other random starts gave one over ten times higher in 1 (2%), by 300,000 times, and over ten times lower in 2.", "DFT refines only the potential's lowest saddle for a stage, unless that fails. "], "molecules": {"RhH(CO)3": {"spin": "singlet", "charges_e": ["Rh +0.07"], "dipole_D": 0.82, "symmetry_number": 2}, "H2O": {"spin": "singlet", "reacting_bonds": ["O–H 0.96 Å, order 1.00"], "dipole_D": 2.05, "symmetry_number": 2}, "RhH2(OH)(CO)3": {"spin": "singlet", "reacting_bonds": ["Rh–O 2.02 Å, order 0.81", "Rh–H 1.56 Å, order 0.87"], "charges_e": ["Rh +0.29"], "dipole_D": 2.64, "symmetry_number": 1}}, "the_parted_bond_in_the_product": "O–H 2.53 Å, order 0.00", "reaction_enthalpy_at_298_K_kJ_mol": {"ωB97M-V": 76.6, "PW6B95-D3(BJ)": 92.2, "PBE0-D3(BJ)": 89.1, "r²SCAN-D4": 62.7, "CCSD(T)": 76.4, "range": "29.5 kJ/mol, 37% of their mean size", "signs": "agree"}, "of_which_zero_point_kJ_mol": 5.9, "reaction_entropy_at_298_K_J_mol_K": -147.0, "ωB97M-V_reaction_free_energy_at_1_bar_kJ_mol": {"100 °C": 131.5, "200 °C": 146.3, "300 °C": 161.0, "400 °C": 175.4}, "paths": [{"whole_spin": "singlet", "tries": 280, "path": "The lowest found. A lower one may exist.", "stages": [{"saddle_between": "the reactants' complex and the product, by descents in DFT", "imaginary_mode_cm-1": "1214i", "enthalpy_over_the_free_reactants_at_298_K_kJ_mol": {"ωB97M-V": 156.6, "PW6B95-D3(BJ)": 167.3, "PBE0-D3(BJ)": 160.2, "r²SCAN-D4": 133.0, "CCSD(T)": 152.1, "range": "34.3 kJ/mol, 22% of their mean size", "signs": "agree"}, "of_which_zero_point_kJ_mol": -1.1, "entropy_at_298_K_J_mol_K": -140.0, "parting": ["O–H 1.49 Å, order 0.29"], "forming": ["Rh–O 2.11 Å, order 0.59", "Rh–H 1.59 Å, order 0.64"], "charge_on_the_first_reactants_atoms_e": 0.2, "structure_Å": "Rh 0.00 0.00 0.00; C 0.54 -1.63 -0.77; O 0.89 -2.59 -1.29; C -1.93 -0.47 0.34; O -3.03 -0.70 0.47; C 0.79 -0.09 1.95; O 1.33 -0.11 2.94; H 1.42 0.45 -0.51; O -0.64 2.00 -0.23; H -0.45 0.91 -1.22; H 0.15 2.53 -0.39"}]}], "rates": {"°C": [100, 200, 300, 400], "log10_rate_constant_cm3_per_molecule_and_s": {"ωB97M-V": [-35.2, -30.6, -27.5, -25.3], "PW6B95-D3(BJ)": [-36.7, -31.8, -28.5, -26.1], "PBE0-D3(BJ)": [-35.7, -31.0, -27.8, -25.6], "r²SCAN-D4": [-31.9, -28.0, -25.4, -23.5], "CCSD(T)": [-34.6, -30.1, -27.1, -25.0], "range": [4.8, 3.8, 3.1, 2.6]}, "ωB97M-V_log10_chance_per_collision": [-25.9, -21.4, -18.3, -16.2], "ωB97M-V_limited_at_300_°C_by": "a saddle", "ωB97M-V_tunnelling_factor_at_the_highest_saddle": [3.0, 1.9, 1.5, 1.4]}, "doubts": ["A single product has to lose its energy in collisions, so at a reactor's low pressure the rate can be far lower, or the product may fall apart in another way.", "Some of these results are doubtful; see the notes after them."], "notes_on_the_results": {"doubts": ["In ωB97X-D3(BJ) RhH2(OH)(CO)3 has a singlet form at least 75 kJ/mol lower, in which a new H–O bond has formed and a ligand has left the Rh, so it may not last."]}, "run_times": ["search over shapes, conformers and spins, with the learned potential OrbMol-v2, 3 runs (3 to 11 atoms): 13 to 81 s each on 4 vCPUs (AMD EPYC, Intel Xeon).", "ωB97X-D3(BJ) relaxations and vibrations, and single points in four functionals, in PySCF (8 atoms): 1,799 s on 16 vCPUs (Intel Xeon).", "ωB97X-D3(BJ) relaxations and vibrations, and single points in four functionals, in PySCF (3 atoms): 18 s on 4 vCPUs (AMD EPYC).", "ωB97X-D3(BJ) relaxations and vibrations, and single points in four functionals, in PySCF (11 atoms): 1,091 s on 8 vCPUs (AMD EPYC).", "search for a reaction's path, with the learned potential OrbMol-v2, 3 runs (11 atoms): 209 to 378 s each on 16 vCPUs (AMD EPYC, Intel Xeon).", "ωB97X-D3(BJ) saddle search and vibrations, and single points in four functionals, in PySCF (11 atoms): 1,398 s on 8 vCPUs (AMD EPYC).", "CCSD(T) in a triple-zeta basis, and MP2 in that and a quadruple-zeta one, in PySCF, 3 runs (8 to 11 atoms): 935 to 3,337 s each on 16 vCPUs (AMD EPYC).", "CCSD(T) in a triple-zeta basis, and MP2 in that and a quadruple-zeta one, in PySCF (3 atoms): 5 s on 4 vCPUs (AMD EPYC)."]}